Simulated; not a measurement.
{"formula": "La3O4Br", "space_group": "Cmcm", "property": "phonon spectrum", "method": {"name": "harmonic phonons by finite displacements in r²SCAN", "program": "The DFT code for the forces and phonopy 4.13 for the interpolation, with our own scripts for the force constants and sums", "known_error": "In our tests of r²SCAN on insulators without moments, the highest optical frequency at Γ, without any longitudinal shift, was typically 1.3% from the measured one (91 crystals) and the entropy at 298 K 1.2% (62), with nine in ten within about 6 and 4%, but one soft polar mode was 30% too low."}, "notes": ["The force constants are from frozen waves at 6 distinct wavevectors, on a superlattice that is at least 8 Å across.", "The LO–TO splitting is from Born charges and ε∞ found by perturbation theory with r²SCAN.", "The optical frequencies at Γ are without the shift of the longitudinal modes.", "The sums over the modes are given whether or not the crystal survives to each temperature, and leave out anharmonicity and thermal expansion.", "An instability between the calculated wavevectors could be missed, as could a weak one to a uniform strain.", "The Debye temperature is that of a Debye spectrum with the same mean frequency, and can lie far from the usual one, which rests on the sound waves.", "The dispersion's lines are in the reciprocal axes of the conventional cell, and run from Γ up to the wave that doubles the primitive cell. A point with * is interpolated, which is least sure for the lowest branches, and can make a real mode imaginary. At ζ = 0 the longitudinal modes have their shift for that direction. On a superlattice under 10 Å across, a low mode with * can be off by half or more, as one was in our test of HfVGe. Here the interpolation may well make the lowest modes too soft.", "Wavevectors q are in the reciprocal axes of the conventional cell. After ≡ comes the shortest equivalent one.", "The remaining notes are on the crystal's structure and ground state.", "The gap in r²SCAN is typically 20 to 30% too narrow, by our tests."], "caution": "Some of these results are doubtful; see the notes after them.", "values": {"has_imaginary_modes": false, "highest_frequency_cm-1": 569, "optical_frequencies_at_gamma_cm-1": [18, 46, 59, 66, 71, 73, 78, 90, 103, 109, 109, 114, 118, 125, 125, 152, 156, 157, 158, 164, 190, 199, 224, 269, 282, 282, 287, 287, 302, 304, 322, 325, 331, 339, 343, 350, 372, 386, 415, 420, 448, 461, 509, 524, 526], "highest_longitudinal_frequency_at_gamma_cm-1": 538, "frequencies_at_zone_boundary_cm-1": {"q = (0, 0, 1/2)": [24, 24, 37, 37, 47, 47, 70, 70, 73, 73, 102, 102, 109, 109, 114, 114, 123, 123, 139, 139, 157, 157, 189, 189, 211, 211, 275, 275, 286, 286, 308, 308, 318, 318, 335, 335, 342, 342, 381, 381, 418, 418, 450, 450, 515, 515, 527, 527], "q = (1, 0, 0) ≡ (0, 1, 0)": [28, 33, 38, 44, 62, 67, 69, 71, 76, 81, 100, 104, 107, 114, 116, 118, 118, 121, 125, 163, 164, 167, 167, 173, 206, 210, 269, 273, 281, 297, 297, 302, 308, 321, 323, 323, 349, 366, 368, 385, 415, 420, 459, 470, 470, 505, 533, 546], "q = (1/2, 1/2, 0)": [33, 43, 75, 76, 83, 90, 91, 98, 103, 104, 105, 107, 119, 122, 123, 127, 136, 165, 181, 185, 192, 193, 202, 213, 232, 232, 250, 254, 275, 276, 276, 277, 296, 299, 308, 310, 314, 317, 341, 347, 370, 372, 489, 507, 510, 511, 559, 565], "q = (1, 0, 1/2) ≡ (0, 1, 1/2)": [34, 34, 46, 46, 59, 59, 70, 70, 88, 88, 98, 98, 102, 102, 116, 116, 119, 119, 147, 147, 167, 167, 168, 168, 209, 209, 275, 275, 292, 292, 301, 301, 308, 308, 333, 333, 341, 341, 383, 383, 418, 418, 462, 462, 490, 490, 540, 540], "q = (1/2, 1/2, 1/2)": [39, 39, 76, 76, 84, 84, 94, 94, 104, 104, 109, 109, 121, 121, 130, 130, 148, 148, 173, 173, 197, 197, 213, 213, 229, 229, 251, 251, 274, 274, 276, 276, 296, 296, 312, 312, 325, 325, 334, 334, 372, 372, 499, 499, 511, 511, 562, 562]}, "dispersion_cm-1": {"(ζ, 0, 0)": {"ζ = 0": [0, 0, 0, 18, 46, 59, 66, 73, 78, 80, 90, 103, 109, 109, 114, 120, 125, 125, 152, 157, 158, 158, 164, 190, 199, 224, 269, 282, 282, 287, 287, 303, 322, 325, 331, 339, 343, 350, 372, 386, 408, 420, 448, 461, 509, 514, 524, 526], "ζ = 1/2*": [33, 43, 76, 82, 83, 90, 94, 98, 99, 103, 105, 107, 109, 122, 124, 127, 141, 177, 183, 183, 186, 188, 197, 220, 229, 234, 246, 256, 271, 276, 276, 277, 297, 301, 307, 309, 311, 326, 341, 348, 371, 374, 488, 505, 506, 511, 560, 568], "ζ = 1": [28, 33, 38, 44, 62, 67, 69, 71, 76, 81, 100, 104, 107, 114, 116, 118, 118, 121, 125, 163, 164, 167, 167, 173, 206, 210, 269, 273, 281, 297, 297, 302, 308, 321, 323, 323, 349, 366, 368, 385, 415, 420, 459, 470, 470, 505, 533, 546]}, "(0, ζ, 0)": {"ζ = 0": [0, 0, 0, 18, 48, 59, 66, 71, 73, 78, 90, 103, 109, 114, 118, 119, 125, 125, 152, 156, 157, 158, 164, 190, 199, 224, 269, 282, 282, 287, 287, 302, 304, 322, 325, 331, 343, 350, 372, 386, 415, 420, 448, 461, 502, 524, 526, 538], "ζ = 1/2*": [18, 27, 27, 46, 64, 66, 66, 68, 76, 77, 86, 92, 106, 112, 114, 121, 122, 125, 151, 156, 162, 163, 164, 185, 199, 218, 267, 276, 281, 293, 295, 302, 307, 322, 323, 324, 350, 354, 370, 385, 415, 420, 454, 470, 496, 502, 535, 537], "ζ = 1": [28, 33, 38, 44, 62, 67, 69, 71, 76, 81, 100, 104, 107, 114, 116, 118, 118, 121, 125, 163, 164, 167, 167, 173, 206, 210, 269, 273, 281, 297, 297, 302, 308, 321, 323, 323, 349, 366, 368, 385, 415, 420, 459, 470, 470, 505, 533, 546]}, "(0, 0, ζ)": {"ζ = 0": [0, 0, 0, 27, 46, 59, 66, 71, 73, 81, 90, 103, 109, 109, 114, 118, 125, 125, 153, 156, 157, 158, 164, 190, 199, 224, 269, 282, 287, 287, 302, 303, 322, 325, 331, 337, 339, 350, 372, 386, 415, 420, 437, 461, 509, 524, 525, 526], "ζ = 1/4*": [14, 19, 25, 37, 46, 52, 57, 72, 73, 93, 93, 94, 109, 110, 110, 121, 125, 129, 137, 149, 156, 158, 180, 191, 202, 220, 271, 280, 286, 287, 304, 308, 315, 330, 332, 333, 338, 348, 375, 385, 416, 419, 441, 457, 511, 521, 525, 528], "ζ = 1/2": [24, 24, 37, 37, 47, 47, 70, 70, 73, 73, 102, 102, 109, 109, 114, 114, 123, 123, 139, 139, 157, 157, 189, 189, 211, 211, 275, 275, 286, 286, 308, 308, 318, 318, 335, 335, 342, 342, 381, 381, 418, 418, 450, 450, 515, 515, 527, 527]}}, "density_of_states": {"bin_width_cm-1": 40, "percent_of_modes": [4, 9, 16, 10, 9, 6, 8, 10, 8, 5, 2, 2, 6, 3, 1]}, "mean_frequency_cm-1": 235, "mean_frequency_by_element_cm-1": {"La": 141, "O": 346, "Br": 76}, "debye_temperature_of_the_mean_frequency_K": 451, "widest_gap_cm-1": 17, "branch_groups": [{"branches": 26, "range_cm-1": [0, 235], "kinetic_energy_percent": {"La": 66, "Br": 23, "O": 11}}, {"branches": 16, "range_cm-1": [244, 420], "kinetic_energy_percent": {"O": 96}}, {"branches": 6, "range_cm-1": [437, 569], "kinetic_energy_percent": {"O": 96}}], "zero_point_energy_meV_per_atom": 43.8, "vibrational_free_energy_meV_per_atom": {"50 K": 43, "100 K": 40, "200 K": 23, "298 K": -3, "600 K": -122, "1000 K": -339}, "vibrational_entropy_J_per_K_mol_atoms": {"50 K": 3.7, "100 K": 10.1, "200 K": 21.1, "298 K": 29.3, "600 K": 45.5, "1000 K": 58.0}, "isochoric_heat_capacity_J_per_K_mol_atoms": {"50 K": 6.2, "100 K": 12.4, "200 K": 19.2, "298 K": 21.8, "600 K": 24.1, "1000 K": 24.6}, "isochoric_specific_heat_at_298_K_J_per_g_K": 0.312, "mean_on_site_force_constant_N_per_m": {"La": 206, "O": 125, "Br": 34}, "rms_displacement_along_one_axis_at_298_K_Å": null, "rms_displacement_along_one_axis_at_0_K_Å": null, "rms_displacement_by_axis_at_298_K_Å": null}, "structure": {"cell": {"a": 4.271, "b": 12.585, "c": 12.399}, "sites": [["La", "4c", 0, 0.3796, 0.25], ["La", "8f", 0, 0.321, 0.6013], ["O", "4c", 0, 0.5634, 0.25], ["O", "4c", 0, 0.7995, 0.25], ["O", "8f", 0, 0.2674, 0.0899], ["Br", "4a", 0, 0, 0]], "relaxed_in": "r²SCAN", "starting_structure": "a guess, made by putting other elements into another crystal's structure, and relaxing or resizing it with learned potentials"}, "ground_state": {"method": "r²SCAN", "program": "dft", "energy_above_hull_meV_per_atom": 0, "magnetic_order": "none"}, "notes_on_the_results": {"notes": ["No mode is imaginary at the wavevectors that were calculated. Between them the interpolation dips to 5i cm⁻¹ in a few modes, which is probably its own error.", "The zone's boundary is listed only where a wave doubles the cell. The softest mode there has 53% of its kinetic energy on La and 39% on Br, and moves the atoms mostly along b. Br moves furthest.", "The displacements are unsettled and may be far off, and the sums at 50 to 200 K are less sure than the rest, since they rest on the longest waves, which the interpolation makes too soft."]}, "run_times": {"this_property": ["r²SCAN single point, 19 runs (16 atoms, 40 k-points): 12 to 17 s each on 4 vCPUs (AMD EPYC), summing to 5.0 min.", "r²SCAN single point, 53 runs (32 atoms, 20 k-points): 8 to 16 s each on 16 vCPUs (AMD EPYC), summing to 9.1 min.", "r²SCAN DFPT permittivity and Born charges with their ground state (16 atoms, 40 k-points, further k-points of its own for the field's response): 17 s on 16 vCPUs (AMD EPYC).", "phonopy, phonon spectrum and thermal properties from given force constants (16 atoms): 5 s on 4 vCPUs (AMD EPYC).", "phonopy, phonon density of states from given force constants (16 atoms): 2 s on 4 vCPUs (AMD EPYC).", "phonopy, phonon dispersion from given force constants (16 atoms): 3 s on 4 vCPUs (AMD EPYC).", "Together these used 2.9 vCPU-hours."]}}